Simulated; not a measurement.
{"formula": "Fr2SnAs2", "space_group": "Ibam", "property": "relaxed structure and formation energy", "method": {"name": "r²SCAN+rVV10", "program": "dft", "known_error": "On compounds with a large volume per atom in our tests, it missed measured formation enthalpies by 0.06 eV per atom and volumes by 1.7% on average."}, "notes": ["A learned potential took the relaxation's first steps, and DFT finished it. No distortion of lower symmetry was looked for, except any that an order of spins or orbitals brings, so the crystal may be unstable against one.", "The values with spin–orbit coupling rest on a further run, with no atom moved. All the others leave it out.", "The hull is built from a list of measured and predicted phases of these elements, in the same method. Most of those were relaxed by a learned potential and then loosely by DFT, which in a few left the potential's cell as it was.", "Our list of phases has no other structure of this formula, so none was compared.", "Nearly all the compounds of Fr from which the hull is built are copies of like elements' compounds, so a missing competing phase is likelier than usual.", "Francium has no stable isotope, so this crystal is radioactive."], "caution": "Some of these results are doubtful; see the notes after them.", "values": {"formation_energy_eV_per_atom": -0.548, "energy_above_hull_meV_per_atom": 0, "band_gap_eV": 0.97, "gap_is_direct": false, "least_direct_gap_eV": 1.3, "density_g_per_cm3": 5.83, "volume_Å3_per_atom": 40.71, "magnetic_order": "none", "formation_energy_with_spin_orbit_eV_per_atom": -0.551, "band_gap_with_spin_orbit_eV": 0.98, "least_direct_gap_with_spin_orbit_eV": 1.3, "dimensions_of_bonding": 3, "is_polar": false, "nearest_neighbours_Å": {"Sn–As": 2.64, "Fr–As": 3.8}, "neighbours": {"Fr": "6 As at 3.80 to 4.09 Å and 2 Sn at 3.88 Å", "Sn": "4 As at 2.64 Å [SnAs₄ tetrahedron, angles 98 to 118°]", "As": "2 Sn at 2.64 Å (82° apart) and 6 Fr at 3.80 to 4.09 Å"}, "shortest_distances_of_other_pairs_Å": {"Sn–Sn": 3.48}, "lowest_mixture_of_other_formulas": [{"formula": "FrSnAs", "space_group": "P6_3mc", "share_of_atoms": 0.6, "formation_energy_eV_per_atom": -0.455, "structure_is_by_analogy": true}, {"formula": "FrAs", "space_group": "P2_1/c", "share_of_atoms": 0.4, "formation_energy_eV_per_atom": -0.553, "structure_is_by_analogy": true}], "energy_above_that_mixture_meV_per_atom": -54}, "structure": {"cell": {"a": 7.818, "b": 14.959, "c": 6.962}, "sites": [["Fr", "8j", 0.1598, 0.3515, 0], ["Sn", "4a", 0, 0, 0.25], ["As", "8j", 0.1738, 0.0968, 0]], "relaxed_in": "r²SCAN+rVV10", "before_relaxation": {"source": "a guess, made by putting other elements into another crystal's structure, with its cell estimated from like compounds, by learned potentials and a fit to DFT's volumes", "space_group": "Ibam", "cell": {"a": 7.932, "b": 15.138, "c": 7.099}, "sites": [["Fr", "8j", 0.1611, 0.3547, 0], ["Sn", "4a", 0, 0, 0.25], ["As", "8j", 0.172, 0.0982, 0]]}}, "notes_on_the_results": {"notes": ["Through its 4 As, Sn shares edges with 2 Sn. That count leaves out Fr.", "The formation energy is relative to bcc Fr (a calculated form, as the solid has never been made), grey Sn and grey As.", "The relaxed crystal is itself among the listed phases, one built by analogy with a form of Cs₂SnAs₂.", "No moments survive from a start with parallel spins.", "The band gap is indirect, from the zone-boundary point k = (0, 1, 0) to Γ. The least direct gap lies at Γ. Here k is in the reciprocal axes of the conventional cell.", "At its size, the gap in r²SCAN+rVV10 is typically 20 to 40% too narrow, by our tests, and can be under half the real one."]}, "run_times": {"relaxation_and_ground_state": ["The learned potential PET-MAD, first guess at the structure, which DFT may not use (10 atoms): 12 s on 4 vCPUs (Intel Xeon).", "r²SCAN+rVV10 single point, 2 runs (10 atoms, 32 k-points): 28 s and 48 s (spin-polarised) on 4 vCPUs (AMD EPYC).", "r²SCAN+rVV10 relaxation, 2 runs (10 atoms): 31 s (96 k-points, 2 steps) and 46 s (48 k-points, 8 steps) on 16 vCPUs (AMD EPYC).", "r²SCAN+rVV10 single point with band energies (10 atoms, 72 k-points, bands at 76 k-points): 23 s on 16 vCPUs (Intel Xeon).", "r²SCAN+rVV10 single point with band energies (10 atoms, 72 k-points, bands at 8 k-points): 25 s on 4 vCPUs (AMD EPYC).", "r²SCAN+rVV10+SOC single point with band energies (10 atoms, 32 k-points, bands at 11 k-points): 40 s on 16 vCPUs (AMD EPYC).", "Together these used 45 vCPU-minutes."]}}